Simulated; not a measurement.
{"formula": "Sc3CoIr2Sn3", "space_group": "P-62m", "property": "magnetic ground state among collinear orders", "method": {"name": "r²SCAN", "program": "dft", "known_error": "On metals of V to Ni other than oxides and halides in our tests, it told rightly whether a magnet has a net moment or is an antiferromagnet in 82 of 96, made strong magnets' net moments 14% too large on average, and gave moments to 13 of 22 that have no magnetic order. Its competing phases and elements may have used one too. Put on one zero, their energies agreed within 0.13 meV per atom in nine of ten, but about one magnetic run in fifty ended in another state."}, "notes": ["The moments are spins alone, and a site's is that within a sphere whose radius is about 0.4 of its atom's shortest bond.", "The values with spin–orbit coupling rest on a further run, with no atom moved and the spins started along c. All the others leave it out.", "Plain r²SCAN's moments in the antiferromagnetic metals that we tested were about right where the measured ones are large, but 1 to 2 μB too high where those are about 2 μB or less. Plain r²SCAN also gives moments, small or large, to many metals that have no magnetic order."], "caution": "Some of these results are doubtful; see the notes after them.", "values": {"magnetic_order": "antiferromagnetic", "kind_of_order_is_decided_in_this_method": false, "net_moment_μB_per_formula_unit": 0.0, "site_moments_μB": {"Co": [0.86, -0.86]}, "with_spin_orbit": {"sizes_of_spin_moments_μB": {"Co": 0.85}}, "without_it_on_the_same_k_points": {"sizes_of_spin_moments_μB": {"Co": 0.86}}, "list_of_orders": [{"order": "the ground state's order (spins opposed in none of the Co–Co pairs at 3.29 Å and 2/3 at 7.55 Å)", "energy_meV_per_magnetic_atom": -0.7}, {"order": "spins opposed in none of the Co–Co pairs at 3.29 Å and 1/3 at 7.55 Å", "energy_meV_per_magnetic_atom": -0.1}, {"order": "parallel spins", "energy_meV_per_magnetic_atom": 0}, {"order": "spins opposed in half of the Co–Co pairs at 3.29 Å and 2/3 at 7.55 Å", "energy_meV_per_magnetic_atom": 50}, {"order": "spins opposed in all of the Co–Co pairs at 3.29 Å and 2/3 at 7.55 Å (0.5 μB on Co)", "energy_meV_per_magnetic_atom": 113}]}, "structure": {"cell": {"a": 7.546, "c": 3.295}, "sites": [["Sc", "3f", 0.3948, 0, 0], ["Co", "1a", 0, 0, 0], ["Ir", "2d", "1/3", "2/3", 0.5], ["Sn", "3g", 0.7307, 0, 0.5]], "relaxed_in": "r²SCAN", "starting_structure": "a guess, made by putting other elements into another crystal's structure, and relaxing or resizing it with learned potentials"}, "ground_state": {"method": "r²SCAN", "program": "dft", "energy_above_hull_meV_per_atom": 0}, "notes_on_the_results": {"notes": ["By their coarse meshes of k-points, the list's energies can be several meV off.", "The magnetic order is undecided, since the lowest states are too close to rank with confidence. One of them has a net moment of 0.7 μB per formula unit, and the values are for another. Spins are parallel out to 6.59 Å, and opposed in 2/3 of the Co–Co pairs at 7.55 Å and in 2/3 at 8.23 Å. The spins form alternating (100) layers, 6.5 Å apart.", "This is the lowest state found from eight collinear starts. The list's distances and energies, per Co, are from rougher runs with fewer k-points, on the structure relaxed from parallel spins. With the full k-points, and relaxed only where that promised a gain, this state lies 0.7 meV per Co below parallel spins. Relaxing this order promised next to no gain, so its structure is the one to which the parallel start relaxed. The list leaves out further states, from +52 up."]}}